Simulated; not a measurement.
{"material": "P6₃/mmc NiSb(10-10) on Pnma Sb₂S₃(101)", "family": "metals on semiconductors and insulators", "design": {"substrate": "Sb2S3", "film": "NiSb", "fit": 1}, "method": "One abrupt interface between two stoichiometric slabs in vacuum, at 0 K, with the film strained to the substrate. Indices are on the axes of each space group's standard setting. Each crystal was relaxed beforehand in r²SCAN+rVV10 in VASP. The learned potential PET-MAD ranked its faces and endings, and with D3 chose the arrangement, and but for magnetic metals and some other magnets set the film's thinning and inner displacements and each slab's far face, which DFT holds as they are. r²SCAN+rVV10 in our DFT code (PAW, 480 eV, dipole correction) relaxed up to 6 Å on each side of the interface, and the same atoms of each slab alone, for up to three pairs of endings. The values are those of the pair with the highest work of separation less the cost of its two cuts, which is the potential's less what the bare slabs gain in DFT. Band edges are those of the unstrained bulk crystals in HSE06, plus any spin–orbit shift from r²SCAN in VASP, lined up by the atoms' potentials in each slab's middle, and followed to the interface along any field there.", "check_against_measurements": {"summary": "The barriers were compared with published measurements on 249 pairs, whatever face was measured and with a pair's two barriers related by its measured gap, and were 0.45 eV off for electrons and 0.53 for holes (root mean square), with the largest misses on wide gaps. Their differences between two substrates under one metal beat predicting none, though for electrons only narrowly without the gaps of over 5 eV, but those between two metals on one substrate didn't: they were 0.44 eV off against 0.38, though 70% of those measured at 0.2 eV or more had the right sign. The works were compared with those of 62 pairs, mostly from liquid drops on ceramics or glass and then raised by 28% (the median by which the solid metals' calculated surface energies exceed their liquids' measured surface tensions), and were 0.76 J/m² too high on average, most of all on nitrides, SiC and diamond, and their differences were worse than predicting none (1.04 against 0.54 J/m²). The dipole is unchecked. Where two metals' barriers were calculated to differ by 0.65 eV or more, the measured difference was typically a third of that, so a ranking of metals is the calculation's, and may not hold in real contacts. The 25 electron barriers that were calculated at 0.6 eV or less, with 1.5 eV or more for holes, were 0.5 eV too low on average. About a fifth of the library was added after this comparison: most of its magnets, ordered alloys and semimetals, every crystal of over 24 atoms, and those with Pr, Nd or a noble gas. Eleven electron barriers with those metals, seven of them Cr's, were then 0.77 eV off, or 0.43 without Cr on BN, which was 2.2 eV too low. Three more were stopped unfinished.", "properties": {"electron barrier": {"bar": "missed, with an error in a change of substrate of 0.63 eV, against a bar of 0.40 and 1.31 for predicting no change", "least_change_taken_as_resolved": "0.65 eV"}, "hole barrier": {"bar": "missed, with an error in a change of substrate of 0.80 eV, against a bar of 0.40 and 1.71 for predicting no change", "least_change_taken_as_resolved": "0.8 eV"}}, "failed": {"a barrier's change between two metals on one substrate": "an error of 0.44 eV, against a bar of 0.40 and 0.38 for predicting no change", "work of separation": "an error in a change of 1.04 J/m², against a bar of 0.45 and 0.54 for predicting no change"}}, "known_limit": "Against measurements of liquid metals on crystals with a gap, this method's works of separation did worse than predicting no change. They are those of ideal, clean faces, and can be many times the measured ones, above all on diamond, SiC and nitrides.", "warnings": ["Nothing tests how far the two crystals would react in time, or whether this interface could be grown. Other faces, endings or oxygen contents can give very different values."], "substrate": {"formula": "Sb2S3", "space_group": "Pnma", "lattice_lengths_A": [11.443, 3.839, 11.22], "face": "(101)", "cells_in_the_ending": 1, "outer_planes_before_relaxing": "S, S at 1.3 Å, Sb at 1.7 Å, SbS at 2.1 Å", "on_the_relaxed_bare_face": "each element's outermost atom lies at a depth of 0.0 Å for S and 1.6 Å for Sb", "hse06_gap_eV": 1.78, "r2scan_rvv10_gap_without_spin_orbit_coupling_eV": 1.47, "spin_orbit_coupling_included": true, "bare_ionisation_energy_eV": 6.26, "bare_electron_affinity_eV": 4.47}, "film": {"formula": "NiSb", "space_group": "P6_3/mmc", "lattice_lengths_A": [3.915, 3.915, 5.102], "face": "(10-10)", "cells_in_the_ending": 1, "outer_planes_before_relaxing": "Sb, Ni₂ at 1.1 Å, Sb at 2.3 Å", "on_the_relaxed_bare_face": "each element's outermost atom lies at a depth of 0.0 Å for Sb and 1.2 Å for Ni", "note": "The lattice lengths are the unstrained crystal's, and the bare levels the strained film's.", "bare_work_function_eV": 4.81}, "fit": "3 cells of NiSb(10-10) on 1 of Sb₂S₃(101), with [1-210] along [010], in 61.5 Å² and 108 atoms; the film is strained by +4.7% and −1.9% in the plane and −1.2% along its normal", "values": {"electron_barrier_eV": 0.44, "hole_barrier_eV": 1.34, "work_of_separation_J_per_m2": 0.49, "shortest_distance_across_A": 2.18, "interface_dipole_eV": -0.11}, "standard_errors": {}, "definitions": {"electron_barrier_eV": "The substrate's conduction edge less the Fermi level.", "hole_barrier_eV": "The Fermi level less the substrate's valence edge.", "work_of_separation_J_per_m2": "The energy to part the interface into two relaxed slabs, with the film still strained.", "shortest_distance_across_A": "The shortest distance between an atom of the substrate and one of the film.", "interface_dipole_eV": "How far joining raises the film's levels against the substrate's, from where a common vacuum level puts them."}, "search": ["the learned potential PET-MAD, with D3's dispersion, relaxed 32 placings, and has a work of separation of 0.62 J/m² for this one", "Sb₂S₃ ends, before relaxing and in one cell of its face, in S, S at 1.3 Å, Sb at 1.7 Å, SbS at 2.1 Å", "NiSb ends, before relaxing and in one cell of its face, in Sb, Ni₂ at 1.1 Å, Sb at 2.3 Å"], "other_endings": [], "bonding": "shortest distance across 2.18 Å (Ni–S, the film's atom first); contacts within 1.17 times their covalent radii and 0.7 Å of both atoms' shortest: Ni–S 3.3 per nm² at 2.18–2.23 Å, Sb–S 1.6 per nm² at 2.63 Å, Sb–Sb 1.6 per nm² at 3.18 Å", "structure": {"cell_A": [[3.839, 0.0, 0.0], [0.0, 16.026, 0.0], [0.0, 0.0, 51.2]], "symbols": "S S Sb S Sb Sb S Sb S S S S Sb S Sb Sb S Sb S S S S Sb S Sb Sb S Sb S S S S Sb S Sb Sb S Sb S S S S Sb S Sb Sb S Sb S S S S Sb S Sb Sb S Sb S S Sb Ni Ni Sb Sb Ni Ni Sb Sb Ni Ni Sb Sb Ni Ni Sb Sb Ni Ni Sb Sb Ni Ni Sb Sb Ni Ni Sb Sb Ni Ni Sb Sb Ni Ni Sb Sb Ni Ni Sb Sb Ni Ni Sb Sb Ni Ni Sb", "substrate_atoms": 60, "positions_from_the_learned_potential_A": [[2.88, 14.32, 6.69], [0.96, 11.51, 8.01], [0.96, 14.0, 8.26], [0.95, 8.05, 8.4], [2.87, 6.46, 8.76], [2.89, 10.73, 9.7], [0.96, 4.13, 9.77], [2.88, 2.11, 10.26], [2.88, 12.97, 10.66], [0.96, 0.45, 11.04], [2.87, 6.79, 11.22], [0.96, 10.22, 11.78], [0.95, 5.09, 12.04], [2.88, 3.07, 12.51], [0.96, 12.54, 12.62], [0.96, 0.81, 13.55], [2.88, 15.17, 13.69], [2.88, 9.3, 14.01], [2.88, 11.8, 14.34], [2.88, 6.21, 14.66], [0.96, 9.19, 15.68], [0.96, 3.59, 16.01], [0.96, 6.1, 16.33], [0.96, 0.22, 16.66], [2.88, 14.58, 16.79], [2.88, 2.83, 17.72], [0.96, 12.33, 17.8], [2.88, 10.3, 18.27], [2.88, 5.14, 18.6], [0.96, 8.61, 19.07], [2.88, 14.96, 19.29], [0.96, 2.4, 19.76], [0.96, 13.26, 20.09], [2.88, 11.23, 20.56], [0.96, 4.71, 20.64], [0.96, 8.98, 21.56], [2.88, 7.32, 21.7], [2.88, 1.44, 22.02], [2.88, 3.95, 22.35], [2.88, 14.38, 22.68], [0.96, 1.33, 23.69], [0.96, 11.76, 24.02], [0.96, 14.27, 24.35], [0.96, 8.39, 24.67], [2.88, 6.73, 24.81], [2.89, 10.94, 25.7], [0.96, 4.49, 25.88], [2.88, 2.44, 26.33], [2.88, 13.3, 26.55], [0.96, 0.73, 27.11], [2.88, 7.08, 27.36], [0.96, 10.59, 27.7], [0.95, 5.39, 28.15], [2.88, 3.36, 28.63], [0.96, 12.97, 28.45], [0.95, 1.04, 29.61], [2.88, 15.42, 29.8], [2.88, 9.32, 30.06], [2.88, 12.02, 30.08], [0.96, 9.84, 31.72], [0.96, 4.61, 44.51], [2.88, 5.9, 43.34], [2.88, 3.33, 43.34], [0.96, 1.94, 42.45], [2.88, 4.62, 41.17], [0.96, 5.97, 40.13], [0.96, 3.27, 40.13], [2.88, 1.95, 39.01], [0.96, 4.62, 37.9], [2.88, 5.96, 36.77], [2.88, 3.31, 36.81], [0.96, 1.97, 35.75], [2.88, 4.59, 34.51], [0.96, 5.9, 33.49], [0.96, 3.25, 33.57], [2.88, 2.04, 32.41], [0.96, 15.3, 44.51], [2.88, 0.55, 43.34], [2.88, 14.02, 43.34], [0.96, 12.63, 42.45], [2.88, 15.3, 41.17], [0.96, 0.62, 40.13], [0.96, 13.95, 40.13], [2.88, 12.63, 39.01], [0.96, 15.3, 37.9], [2.88, 0.6, 36.81], [2.88, 13.97, 36.76], [0.96, 12.58, 35.67], [2.88, 15.41, 34.52], [0.96, 0.72, 33.55], [0.96, 14.04, 33.53], [2.88, 12.84, 32.5], [0.96, 9.96, 44.51], [2.88, 11.24, 43.34], [2.88, 8.68, 43.34], [0.96, 7.29, 42.45], [2.88, 9.96, 41.17], [0.96, 11.31, 40.13], [0.96, 8.61, 40.13], [2.88, 7.29, 39.01], [0.96, 9.96, 37.9], [2.88, 11.29, 36.8], [2.88, 8.62, 36.81], [0.96, 7.31, 35.67], [2.88, 9.92, 34.58], [0.96, 11.33, 33.38], [0.96, 8.48, 33.42], [2.88, 7.01, 32.26]], "relaxed_positions_A": [[2.88, 14.32, 6.69], [0.96, 11.51, 8.01], [0.96, 14.0, 8.26], [0.95, 8.05, 8.4], [2.87, 6.46, 8.76], [2.89, 10.73, 9.7], [0.96, 4.13, 9.77], [2.88, 2.11, 10.26], [2.88, 12.97, 10.66], [0.96, 0.45, 11.04], [2.87, 6.79, 11.22], [0.96, 10.22, 11.78], [0.95, 5.09, 12.04], [2.88, 3.07, 12.51], [0.96, 12.54, 12.62], [0.96, 0.81, 13.55], [2.88, 15.17, 13.69], [2.88, 9.3, 14.01], [2.88, 11.8, 14.34], [2.88, 6.21, 14.66], [0.96, 9.19, 15.68], [0.96, 3.59, 16.01], [0.96, 6.1, 16.33], [0.96, 0.22, 16.66], [2.88, 14.58, 16.79], [2.88, 2.83, 17.72], [0.96, 12.33, 17.8], [2.88, 10.3, 18.27], [2.88, 5.14, 18.6], [0.96, 8.61, 19.07], [2.88, 14.96, 19.29], [0.96, 2.4, 19.76], [0.96, 13.26, 20.09], [2.88, 11.23, 20.56], [0.96, 4.71, 20.64], [0.96, 8.98, 21.56], [2.88, 7.32, 21.7], [2.88, 1.44, 22.02], [2.88, 3.95, 22.35], [2.88, 14.38, 22.68], [0.96, 1.33, 23.69], [0.96, 11.76, 24.02], [0.96, 14.27, 24.35], [0.96, 8.39, 24.67], [2.88, 6.73, 24.81], [2.88, 10.92, 25.69], [0.96, 4.47, 25.89], [2.88, 2.41, 26.36], [2.88, 13.28, 26.54], [0.96, 0.72, 27.13], [2.88, 7.08, 27.34], [0.96, 10.56, 27.63], [0.96, 5.38, 28.15], [2.88, 3.37, 28.64], [0.96, 12.89, 28.46], [0.96, 0.97, 29.68], [2.88, 15.34, 29.8], [2.88, 9.28, 30.1], [2.88, 11.92, 30.07], [0.96, 9.84, 31.77], [0.96, 4.61, 44.6], [2.88, 5.89, 43.43], [2.88, 3.33, 43.43], [0.96, 1.94, 42.54], [2.88, 4.61, 41.26], [0.96, 5.96, 40.21], [0.96, 3.26, 40.22], [2.88, 1.94, 39.1], [0.96, 4.61, 37.99], [2.88, 5.97, 36.84], [2.88, 3.3, 36.88], [0.96, 1.97, 35.8], [2.88, 4.61, 34.59], [0.96, 5.92, 33.57], [0.96, 3.29, 33.62], [2.88, 2.04, 32.45], [0.96, 15.3, 44.6], [2.88, 0.55, 43.43], [2.88, 14.01, 43.43], [0.96, 12.63, 42.54], [2.88, 15.3, 41.26], [0.96, 0.62, 40.21], [0.96, 13.95, 40.22], [2.88, 12.63, 39.1], [0.96, 15.3, 37.99], [2.88, 0.61, 36.87], [2.88, 13.97, 36.84], [0.96, 12.58, 35.73], [2.88, 15.41, 34.57], [0.96, 0.73, 33.6], [0.96, 14.01, 33.66], [2.88, 12.88, 32.52], [0.96, 9.95, 44.6], [2.88, 11.24, 43.43], [2.88, 8.67, 43.43], [0.96, 7.28, 42.54], [2.88, 9.96, 41.26], [0.96, 11.31, 40.21], [0.96, 8.61, 40.22], [2.88, 7.28, 39.1], [0.96, 9.96, 37.99], [2.88, 11.29, 36.87], [2.88, 8.61, 36.88], [0.96, 7.31, 35.73], [2.88, 9.94, 34.64], [0.96, 11.33, 33.43], [0.96, 8.51, 33.49], [2.88, 7.0, 32.32]], "largest_force_eV_per_A": 0.026}, "run_times": ["structure search with the learned potential PET-MAD and D3 (108 atoms): 154 s on 16 vCPUs (Intel Xeon).", "r²SCAN+rVV10 potentials and edges of a bulk crystal in our DFT code (20 atoms): 6 s on 16 vCPUs (AMD EPYC).", "HSE06 band edges of a bulk crystal in our DFT code (20 atoms): 18 s on 16 vCPUs (AMD EPYC).", "r²SCAN+rVV10 relaxation of a slab in our DFT code, 3 runs (48 to 108 atoms): 105 to 1,090 s each on 16 vCPUs (Intel Xeon).", "r²SCAN+rVV10 single point of a slab in our DFT code, 3 runs (48 to 108 atoms): 49 to 628 s each on 16 vCPUs (Intel Xeon)."]}